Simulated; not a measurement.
{"subject": "Diffusion of Sb along the coincidence interface of Rh(111) with Ti-terminated TiN(111)", "series": ["Solutes and the host's own atoms diffusing along the coincidence interface of Rh(111) with Ti-terminated TiN(111), in which the moving element changes", "Diffusion of Sb along interfaces of Rh (fcc), in which the liner or cap changes"], "method": "Plane-wave PAW r²SCAN, at a cutoff of 510 eV, with no spin–orbit coupling, zero-point energy, tunnelling or entropy. The periodic cell has 187 sites and one defect, 10.7 Å from its images. Its size is fixed, as are the atoms at its second interface, 13.2 Å away through the Rh and 9.4 Å on the other side. The perfect crystal's cell has 108 sites, and meshes that are about as dense. A learned potential proposed the defect's forms and the hops between them, some of several atoms at once, from 4.5 Å into the Rh, where heights are negative, to 1.0 Å beyond the interface. The guest wasn't tried on the sites of the TiN or inside that, where it may lie lower. An optimiser of ours then relaxed on r²SCAN's forces the forms that might be lowest, and the forms and saddles of the lowest routes, aiming at 0.03 eV/Å, on 4 k-points and with a Gaussian smearing of 0.25 eV. Those runs had no spin. It passed by those of the host's hops that the potential, corrected by the case's DFT results, put about 0.3 eV or more under their route's top. Hops in which atoms pass from site to site in a ring round the cell were left out. Each relaxed hop was traced from end to end, in steps that move no atom by more than about 1 Å, so a short one may have no points but its ends and its top. No frequencies were calculated. Each energy is a single point on 25 k-points, with a search for lower electronic states, extrapolated from a smearing of 0.15 eV. There the program solves a few k-points and interpolates to the rest, and the search's trials take a coarser mesh. The other methods are such single points on r²SCAN's deciding structures, on 25 k-points, scaled to their own volume of Rh: PBEsol (480 eV, lengths × 0.9943) and RPBE (480 eV, lengths × 1.0142). Lengths, charges and moments are r²SCAN's. A route is a chain of hops that carries Sb on without end, at least partly along the named direction, and its migration barrier is its highest point over that defect's lowest form. A guest and its vacancy or extra atom travel together, within about half the cell's width, so routes on which they part are left out. Each activation energy counts from the lowest state in its own cell, so where the interface binds the mover it can have a higher one than the crystal and still carry more. An activation energy adds the cost of forming that defect from the lowest state of Sb in the same cell, with the host's atoms taken from or given to the perfect crystal.", "known_errors": "In random cases without a gap, a second search, twice as hard and on another potential, changed the easiest direction's value by 0.03 eV on average (2% of the mean value), and by over 0.1 eV in 4 of 32, and the other direction's by 0.02 eV on average (1% of the mean value), and by over 0.1 eV in 3 of 32. In tests, mostly of metals' grain boundaries, a new search in a cell of about twice the area changed the easiest direction's value by 0.15 eV on average (8% of the mean value), and by over 0.1 eV in 7 of 12, and the other direction's by 0.13 eV on average (6% of the mean value), and by over 0.1 eV in 3 of 11. One ordered boundary or interface at 0 K isn't a real one, which is more disordered and has many routes.", "lab_check": "This sort missed its lab check, of activation energies along wires' interfaces. Differences between liners or caps were off by 0.39 eV, or 128% of their measured size. Real liners and caps are often amorphous, and ours are crystals.", "clean_interface": {"method": "r²SCAN", "surface_cells_of_wire_and_partner": [16, 13], "angle_between_their_shortest_lattice_vectors_deg": 13.9, "wire_strain_percent": 0, "partner_principal_strains_percent": [-0.4, -0.4], "wire_thickness_A": 13.2, "partner_thickness_A": 9.4, "wire_atoms_in_a_full_layer": 16, "wire_atoms_added_at_the_interface": 0, "wires_outer_layers": [{"atoms": 16, "spacing_from_the_partners_first_layer_A": 2.15}], "pairs_across_the_interface": {"Rh-N": {"shortest_A": 3.32}, "Rh-Ti": {"shortest_A": 2.34, "within_3.62_A": {"pairs_per_nm2": 54.0, "mean_A": 2.91}}}, "work_of_separation_J_m2": 5.56, "work_of_parting_one_layer_within_the_wire_J_m2": 3.4, "found_by": "learned potentials' searches over translations and the number of the wire's atoms, with the lowest forms relaxed in r²SCAN. The orientation and termination were chosen, and the interface was kept sharp."}, "in_the_perfect_crystal": [{"defect": "Sb on a site", "searched": {"PET-MAD": {"starts": 5, "forms": 1}, "r²SCAN": {"forms": 1}}, "forms": [{"form": "A", "Sb": {"neighbours_A": {"Rh": [2.73, 2.73, 2.73, 2.73, 2.73, 2.73, 2.73, 2.73, 2.73, 2.73, 2.73, 2.73]}, "next_atom_beyond_those_A": 3.8, "Voronoi_volume_A3": 14.3, "from_the_nearest_Rh_site_A": 0.0, "Bader_charge_e": 0.73}, "over_the_lowest_form_eV": {"r²SCAN": 0.0}}], "lowest_form_over_the_lowest_state_of_Sb_here_eV": {"r²SCAN": 0.0, "PBEsol": 0.0, "RPBE": 0.0}}, {"defect": "Sb in place of Rh, with one Rh vacancy", "searched": {"PET-MAD": {"starts": 20, "forms": 4, "paths": 9}, "r²SCAN": {"forms": 2, "paths": 3, "further_tops_looked_at": 1}}, "forms": [{"form": "A", "Sb": {"neighbours_A": {"Rh": [2.66, 2.66, 2.66, 2.66, 2.73, 2.73, 2.79, 2.79, 2.79, 2.79, 2.83]}, "next_atom_beyond_those_A": 3.68, "Voronoi_volume_A3": 15.6, "from_the_nearest_Rh_site_A": 0.14, "Bader_charge_e": 0.69}, "emptiest_Rh_site_before_it_was_emptied": {"neighbours_A": {"Rh": [2.69, 2.69, 2.69, 2.69, 2.69, 2.69, 2.69, 2.69, 2.69, 2.69, 2.69, 2.69]}, "next_atom_beyond_those_A": 3.8, "Voronoi_volume_A3": 13.7}, "nearest_atom_to_that_site_now_A": 2.55, "Sb_to_that_A": 2.55, "over_the_lowest_form_eV": {"r²SCAN": 0.0}}, {"form": "B", "Sb": {"neighbours_A": {"Rh": [2.72, 2.72, 2.72, 2.72, 2.72, 2.73, 2.73, 2.73, 2.73, 2.73, 2.75, 2.75]}, "next_atom_beyond_those_A": 3.79, "Voronoi_volume_A3": 14.4, "from_the_nearest_Rh_site_A": 0.01, "Bader_charge_e": 0.71}, "emptiest_Rh_site_before_it_was_emptied": {"neighbours_A": {"Rh": [2.69, 2.69, 2.69, 2.69, 2.69, 2.69, 2.69, 2.69, 2.69, 2.69, 2.69, 2.69]}, "next_atom_beyond_those_A": 3.8, "Voronoi_volume_A3": 13.7}, "nearest_atom_to_that_site_now_A": 2.61, "Sb_to_that_A": 4.65, "over_the_lowest_form_eV": {"r²SCAN": 0.41}}], "lowest_form_over_the_lowest_state_of_Sb_here_eV": {"r²SCAN": 1.39, "PBEsol": 1.6, "RPBE": 1.3}, "main_hops": [{"hop": 1, "between_forms": ["A", "A"], "atoms_that_move_A": [["Sb", 2.41]], "Sb_at_the_top": {"neighbours_A": {"Rh": [2.47, 2.47, 2.47, 2.47]}, "next_atom_beyond_those_A": 2.98, "Voronoi_volume_A3": 17.7, "Bader_charge_e": 0.8}, "top_over_its_two_ends_eV": {"r²SCAN": [0.91, 0.91]}, "top_over_the_lowest_form_eV": {"r²SCAN": 0.91}}, {"hop": 2, "between_forms": ["A", "B"], "atoms_that_move_A": [["Rh", 2.58]], "Rh_at_the_top": {"neighbours_A": {"Rh": [2.45, 2.46, 2.47, 2.49, 2.85, 2.89, 2.93, 2.97]}, "next_atom_beyond_those_A": 3.44, "Voronoi_volume_A3": 17.2, "Bader_charge_e": 0.07}, "top_over_its_two_ends_eV": {"r²SCAN": [1.96, 1.56]}, "top_over_the_lowest_form_eV": {"r²SCAN": 1.96}}], "lowest_route_in_any_direction": {"hops_in_a_repeat": 7, "repeat_A": 2.69, "highest_hop": 2, "migration_barrier_eV": {"r²SCAN": 1.96, "PBEsol": 2.1, "RPBE": 1.81}}}, {"defect": "Sb as an interstitial, or on a site beside an interstitial Rh atom", "not_calculated": "The learned potential put this defect's forms, and any routes that it found, over 1 eV above another's."}], "at_the_interface": [{"defect": "Sb on a site", "searched": {"PET-MAD": {"starts": 28, "forms": 12}, "r²SCAN": {"forms": 5}}, "forms": [{"form": "A", "Sb": {"height_A": -3.26, "neighbours_A": {"Rh": [2.7, 2.72, 2.72, 2.72, 2.76, 2.77, 2.77, 2.78, 2.78, 2.78, 2.79, 2.82]}, "next_atom_beyond_those_A": 3.77, "Voronoi_volume_A3": 14.8, "from_the_nearest_Rh_site_A": 0.05, "Bader_charge_e": 0.62}, "over_the_lowest_form_eV": {"r²SCAN": 0.0}}, {"form": "B", "Sb": {"height_A": -3.27, "neighbours_A": {"Rh": [2.7, 2.71, 2.71, 2.73, 2.75, 2.75, 2.76, 2.77, 2.77, 2.79, 2.8, 2.82]}, "next_atom_beyond_those_A": 3.71, "Voronoi_volume_A3": 14.8, "from_the_nearest_Rh_site_A": 0.05, "Bader_charge_e": 0.63}, "over_the_lowest_form_eV": {"r²SCAN": 0.02}}, {"form": "C", "Sb": {"height_A": -3.29, "neighbours_A": {"Rh": [2.7, 2.71, 2.71, 2.72, 2.74, 2.74, 2.75, 2.75, 2.76, 2.77, 2.8, 2.83]}, "next_atom_beyond_those_A": 3.78, "Voronoi_volume_A3": 14.7, "from_the_nearest_Rh_site_A": 0.04, "Bader_charge_e": 0.64}, "over_the_lowest_form_eV": {"r²SCAN": 0.04}}], "lowest_form_over_the_lowest_state_of_Sb_here_eV": {"r²SCAN": 0.0, "PBEsol": 0.0, "RPBE": 0.0}}, {"defect": "Sb in place of Rh, with one Rh vacancy", "searched": {"PET-MAD": {"starts": 292, "forms": 273, "paths": 584}, "r²SCAN": {"forms": 47, "paths": 37, "further_tops_looked_at": 24}}, "forms": [{"form": "A", "Sb": {"height_A": -3.16, "neighbours_A": {"Rh": [2.67, 2.68, 2.68, 2.73, 2.74, 2.75, 2.76, 2.8, 2.82, 2.84, 2.85]}, "next_atom_beyond_those_A": 3.67, "Voronoi_volume_A3": 16.0, "from_the_nearest_Rh_site_A": 0.23, "Bader_charge_e": 0.61}, "emptiest_Rh_site_before_it_was_emptied": {"height_A": -1.18, "neighbours_A": {"Ti": [2.34], "Rh": [2.65, 2.65, 2.65, 2.66, 2.68, 2.69, 2.7, 2.71, 2.73]}, "next_atom_beyond_those_A": 3.4, "Voronoi_volume_A3": 14.0}, "nearest_atom_to_that_site_now_A": 2.16, "Sb_to_that_A": 2.42, "over_the_lowest_form_eV": {"r²SCAN": 0.0}}, {"form": "B", "Sb": {"height_A": -3.27, "neighbours_A": {"Rh": [2.7, 2.71, 2.72, 2.72, 2.76, 2.77, 2.78, 2.78, 2.8, 2.81, 2.9]}, "next_atom_beyond_those_A": 3.66, "Voronoi_volume_A3": 16.3, "from_the_nearest_Rh_site_A": 0.12, "Bader_charge_e": 0.58}, "emptiest_Rh_site_before_it_was_emptied": {"height_A": -3.35, "neighbours_A": {"Rh": [2.65, 2.65, 2.66, 2.68, 2.68, 2.68, 2.69, 2.7, 2.71, 2.71, 2.76, 2.79]}, "next_atom_beyond_those_A": 3.76, "Voronoi_volume_A3": 13.9}, "nearest_atom_to_that_site_now_A": 2.48, "Sb_to_that_A": 2.54, "over_the_lowest_form_eV": {"r²SCAN": 0.07}}, {"form": "C", "Sb": {"height_A": -3.21, "neighbours_A": {"Rh": [2.66, 2.67, 2.68, 2.73, 2.73, 2.76, 2.76, 2.77, 2.81, 2.81, 2.82]}, "next_atom_beyond_those_A": 3.59, "Voronoi_volume_A3": 15.8, "from_the_nearest_Rh_site_A": 0.13, "Bader_charge_e": 0.63}, "emptiest_Rh_site_before_it_was_emptied": {"height_A": -1.18, "neighbours_A": {"Ti": [2.34], "Rh": [2.65, 2.65, 2.65, 2.66, 2.68, 2.69, 2.7, 2.71, 2.73]}, "next_atom_beyond_those_A": 3.4, "Voronoi_volume_A3": 14.0}, "nearest_atom_to_that_site_now_A": 2.16, "Sb_to_that_A": 2.61, "over_the_lowest_form_eV": {"r²SCAN": 0.07}}, {"form": "D", "Sb": {"height_A": -3.28, "neighbours_A": {"Rh": [2.66, 2.68, 2.73, 2.74, 2.75, 2.77, 2.78, 2.78, 2.79, 2.81, 2.87]}, "next_atom_beyond_those_A": 3.7, "Voronoi_volume_A3": 16.1, "from_the_nearest_Rh_site_A": 0.08, "Bader_charge_e": 0.59}, "emptiest_Rh_site_before_it_was_emptied": {"height_A": -3.31, "neighbours_A": {"Rh": [2.66, 2.67, 2.67, 2.68, 2.69, 2.69, 2.69, 2.7, 2.72, 2.73, 2.77, 2.79]}, "next_atom_beyond_those_A": 3.75, "Voronoi_volume_A3": 14.0}, "nearest_atom_to_that_site_now_A": 2.62, "Sb_to_that_A": 2.65, "over_the_lowest_form_eV": {"r²SCAN": 0.27}}, {"form": "E", "Sb": {"height_A": -3.29, "neighbours_A": {"Rh": [2.66, 2.68, 2.73, 2.74, 2.75, 2.75, 2.75, 2.76, 2.8, 2.82, 2.87]}, "next_atom_beyond_those_A": 3.72, "Voronoi_volume_A3": 16.0, "from_the_nearest_Rh_site_A": 0.1, "Bader_charge_e": 0.6}, "emptiest_Rh_site_before_it_was_emptied": {"height_A": -3.31, "neighbours_A": {"Rh": [2.66, 2.67, 2.69, 2.69, 2.69, 2.69, 2.7, 2.72, 2.73, 2.73, 2.76, 2.77]}, "next_atom_beyond_those_A": 3.78, "Voronoi_volume_A3": 14.0}, "nearest_atom_to_that_site_now_A": 2.63, "Sb_to_that_A": 2.63, "over_the_lowest_form_eV": {"r²SCAN": 0.36}}, {"form": "F", "Sb": {"height_A": -3.16, "neighbours_A": {"Rh": [2.66, 2.69, 2.7, 2.72, 2.73, 2.76, 2.78, 2.78, 2.83, 2.85, 2.85]}, "next_atom_beyond_those_A": 3.66, "Voronoi_volume_A3": 16.1, "from_the_nearest_Rh_site_A": 0.18, "Bader_charge_e": 0.61}, "emptiest_Rh_site_before_it_was_emptied": {"height_A": -1.07, "neighbours_A": {"Ti": [2.37, 3.02, 3.06], "Rh": [2.62, 2.66, 2.67, 2.71, 2.73, 2.73, 2.73, 2.74, 2.79]}, "next_atom_beyond_those_A": 3.62, "Voronoi_volume_A3": 14.1}, "nearest_atom_to_that_site_now_A": 2.24, "Sb_to_that_A": 2.59, "over_the_lowest_form_eV": {"r²SCAN": 0.39}}, {"form": "G", "Sb": {"height_A": -3.17, "neighbours_A": {"Rh": [2.66, 2.67, 2.7, 2.72, 2.73, 2.73, 2.79, 2.81, 2.81, 2.82, 2.86]}, "next_atom_beyond_those_A": 3.72, "Voronoi_volume_A3": 16.0, "from_the_nearest_Rh_site_A": 0.14, "Bader_charge_e": 0.61}, "emptiest_Rh_site_before_it_was_emptied": {"height_A": -1.02, "neighbours_A": {"Ti": [2.6, 2.61, 2.97], "Rh": [2.62, 2.65, 2.65, 2.67, 2.71, 2.76, 2.77, 2.79, 2.8]}, "next_atom_beyond_those_A": 3.53, "Voronoi_volume_A3": 14.1}, "nearest_atom_to_that_site_now_A": 2.5, "Sb_to_that_A": 2.65, "over_the_lowest_form_eV": {"r²SCAN": 0.73}}], "lowest_form_over_the_lowest_state_of_Sb_here_eV": {"r²SCAN": 1.13, "PBEsol": 1.18, "RPBE": 1.07}, "main_hops": [{"hop": 1, "between_forms": ["D", "E"], "atoms_that_move_A": [["Sb", 2.56]], "Sb_at_the_top": {"height_A": -3.3, "neighbours_A": {"Rh": [2.47, 2.48, 2.51, 2.56, 2.94, 2.96, 2.96, 3.03]}, "next_atom_beyond_those_A": 3.52, "Voronoi_volume_A3": 18.1, "Bader_charge_e": 0.71}, "top_over_its_two_ends_eV": {"r²SCAN": [1.07, 0.98]}, "top_over_the_lowest_form_eV": {"r²SCAN": 1.34}}, {"hop": 2, "between_forms": ["one that isn't listed", "one that isn't listed"], "atoms_that_move_A": [["Rh", 2.74]], "Rh_at_the_top": {"height_A": -3.26, "neighbours_A": {"Rh": [2.49, 2.5, 2.58, 2.87, 2.96, 2.99, 3.0], "Sb": [2.5]}, "next_atom_beyond_those_A": 3.45, "Voronoi_volume_A3": 17.9, "Bader_charge_e": -0.08}, "top_over_the_lowest_form_eV": {"r²SCAN": 1.87}}, {"hop": 3, "between_forms": ["one that isn't listed", "one that isn't listed"], "atoms_that_move_A": [["Rh", 2.91]], "Rh_at_the_top": {"height_A": -2.24, "neighbours_A": {"Rh": [2.51, 2.52, 2.55, 2.76, 2.85, 2.92, 3.0], "Sb": [2.51]}, "next_atom_beyond_those_A": 3.24, "Voronoi_volume_A3": 17.3, "Bader_charge_e": -0.15}, "top_over_the_lowest_form_eV": {"r²SCAN": 1.87}}, {"hop": 4, "between_forms": ["F", "G"], "atoms_that_move_A": [["Rh", 2.75]], "Rh_at_the_top": {"height_A": -0.86, "neighbours_A": {"Ti": [2.47, 2.51, 2.75], "Rh": [2.5, 2.58], "Sb": [2.64]}, "next_atom_beyond_those_A": 3.12, "Voronoi_volume_A3": 17.3, "Bader_charge_e": -0.73}, "top_over_its_two_ends_eV": {"r²SCAN": [1.51, 1.17]}, "top_over_the_lowest_form_eV": {"r²SCAN": 1.9}}, {"hop": 5, "between_forms": ["one that isn't listed", "one that isn't listed"], "atoms_that_move_A": [["Rh", 2.57]], "Rh_at_the_top": {"height_A": -0.87, "neighbours_A": {"Ti": [2.44, 2.6, 2.79], "Rh": [2.51, 2.71, 3.06], "Sb": [2.61]}, "next_atom_beyond_those_A": 3.1, "Voronoi_volume_A3": 17.6, "Bader_charge_e": -0.79}, "top_over_the_lowest_form_eV": {"r²SCAN": 1.91}}], "lowest_route_along_[-101]": {"hops_in_a_repeat": 51, "repeat_A": {"[-101]": 5.37, "[1-21]": 9.31}, "highest_hop": 5, "migration_barrier_eV": {"r²SCAN": 1.91, "PBEsol": 2.15, "RPBE": 1.78}}, "lowest_route_along_[1-21]": {"hops_in_a_repeat": 51, "repeat_A": {"[-101]": 5.37, "[1-21]": 9.31}, "highest_hop": 5, "migration_barrier_eV": {"r²SCAN": 1.91, "PBEsol": 2.15, "RPBE": 1.78}}}, {"defect": "Sb as an interstitial, or on a site beside an interstitial Rh atom", "not_calculated": "The learned potential put this defect's forms, and any routes that it found, over 1 eV above another's."}], "result": {"in the perfect crystal": {"carried_in_r²SCAN_by": "Sb in place of Rh, with one Rh vacancy", "activation_energy_eV": {"r²SCAN": 3.36, "PBEsol": 3.7, "RPBE": 3.11}}, "along [-101]": {"carried_in_r²SCAN_by": "Sb in place of Rh, with one Rh vacancy", "activation_energy_eV": {"r²SCAN": 3.03, "PBEsol": 3.34, "RPBE": 2.84}}, "along [1-21]": {"carried_in_r²SCAN_by": "Sb in place of Rh, with one Rh vacancy", "activation_energy_eV": {"r²SCAN": 3.03, "PBEsol": 3.34, "RPBE": 2.84}}, "segregation_energy_eV_negative_if_bound": {"r²SCAN": -0.22, "PBEsol": -0.24, "RPBE": -0.24}, "easiest_top_over_the_lowest_state_in_the_perfect_crystal_eV": {"r²SCAN": 2.82, "PBEsol": 3.1, "RPBE": 2.61}, "easiest_direction_less_the_perfect_crystal_eV": {"r²SCAN": -0.32, "PBEsol": -0.36, "RPBE": -0.27}, "agreement": "The methods agree on the sign. In r²SCAN, PBEsol and RPBE the activation energy is lower along the interface. They span 0.09 eV, or 25% of the largest.", "with_the_segregation_energy_counted": {"about": "That difference plus the segregation energy is the change in the activation energy of the flux of Sb, while it's dilute and in equilibrium with the perfect crystal. A strongly bound one soon fills its sites, and then gains less.", "easiest_direction_less_the_perfect_crystal_eV": {"r²SCAN": -0.54, "PBEsol": -0.6, "RPBE": -0.51}, "agreement": "The methods agree on the sign. In r²SCAN, PBEsol and RPBE that flux has a lower activation energy along the interface. They span 0.09 eV, or 15% of the largest."}, "log10_rates": {"about": "The common logarithm of (kT/h) exp(−E/kT), per second, with that activation energy as E. The prefactor is assumed, and entropies and correlation are left out, so it may be off by a few powers of ten.", "at_100_C": {"easiest direction": {"r²SCAN": -28.0, "PBEsol": -32.2, "RPBE": -25.5, "spread": 6.7}, "perfect crystal": {"r²SCAN": -32.5, "PBEsol": -37.1, "RPBE": -29.1, "spread": 8.0}}, "at_400_C": {"easiest direction": {"r²SCAN": -9.5, "PBEsol": -11.9, "RPBE": -8.1, "spread": 3.8}, "perfect crystal": {"r²SCAN": -12.0, "PBEsol": -14.6, "RPBE": -10.1, "spread": 4.5}}}}, "structures": {"of": "Sb in place of Rh, with one Rh vacancy, at the interface, relaxed in r²SCAN", "cell_A": [[10.7495, 0.0, 0.0], [-5.3747, 9.3093, 0.0], [5.3747, -3.1031, 22.6404]], "interface_at_z_A": 11.32, "symbols": "N N N N N N N N N N N N N Ti Ti Ti Ti Ti Ti Ti Ti Ti Ti Ti Ti Ti Rh Rh Rh Rh Rh Rh Rh Rh Rh Rh Rh Rh Rh Rh Rh Rh Ti Ti Ti Ti Ti Ti Ti Ti Ti Ti Ti Ti Ti N N N N N N N N N N N N N Ti Ti Ti Ti Ti Ti Ti Ti Ti Ti Ti Ti Ti N N N N N N N N N N N N N Ti Ti Ti Ti Ti Ti Ti Ti Ti Ti Ti Ti Ti Rh Rh Rh Rh Rh Rh Rh Rh Rh Rh Rh Rh Rh Rh Rh Rh Rh Rh Rh Rh Rh Rh Rh Rh Rh Rh Rh Rh Rh Rh Rh Rh Rh Rh Rh Rh Rh Rh Rh Rh Rh Rh Rh Rh Rh Rh Rh Rh Rh Rh Rh Rh Rh Rh Rh Rh Rh Rh Rh Rh Rh Rh Rh Rh Rh Rh Rh Rh Rh Rh Rh Rh Rh Rh Rh Rh Rh Rh Sb", "lowest_form_A": [[9.93, 3.37, 18.46], [12.0, 1.18, 18.49], [2.04, 4.05, 18.47], [14.06, -0.97, 18.46], [4.16, 1.89, 18.52], [4.92, 4.77, 18.52], [-0.01, 6.21, 18.44], [6.21, -0.24, 18.47], [7.03, 2.67, 18.52], [7.85, 5.52, 18.47], [8.24, -2.38, 18.46], [9.1, 0.5, 18.49], [11.13, -1.67, 18.49], [8.7, 2.19, 19.66], [10.74, 0.0, 19.64], [11.54, 2.84, 19.67], [12.8, -2.11, 19.67], [2.91, 0.68, 19.66], [3.64, 3.53, 19.66], [9.51, 5.06, 19.66], [4.99, -1.45, 19.66], [5.87, 1.4, 19.66], [6.59, 4.39, 19.66], [1.61, 5.72, 19.66], [7.88, -0.72, 19.67], [4.5, 6.45, 19.66], [-0.01, 6.21, 21.76], [3.95, -0.75, 21.79], [2.63, 1.65, 21.8], [1.39, 3.95, 21.79], [2.73, 6.26, 21.79], [6.63, -0.76, 21.79], [5.28, 1.58, 21.92], [4.09, 3.95, 21.92], [5.47, 6.21, 21.8], [9.43, -0.79, 21.76], [8.0, 1.46, 21.8], [6.73, 3.8, 21.92], [8.09, 6.13, 21.79], [12.08, -0.73, 21.76], [10.71, 1.54, 21.76], [9.42, 3.81, 21.79], [7.4, 7.12, 12.4], [9.48, 4.91, 12.41], [4.86, -1.43, 12.39], [0.87, 2.84, 12.42], [1.68, 5.76, 12.22], [7.79, -0.69, 12.38], [2.85, 0.71, 12.4], [3.74, 3.61, 12.42], [4.55, 6.47, 12.38], [10.74, -0.01, 12.42], [5.74, 1.45, 12.41], [6.6, 4.26, 12.41], [8.66, 2.1, 12.39], [-1.68, 6.63, 13.55], [0.42, 4.53, 13.51], [1.2, 7.39, 13.5], [2.5, 2.38, 13.61], [3.27, 5.27, 13.54], [9.46, -1.18, 13.56], [4.52, 0.23, 13.59], [5.36, 3.1, 13.62], [6.17, 5.95, 13.59], [12.38, -0.5, 13.57], [7.41, 0.96, 13.6], [8.24, 3.79, 13.6], [10.34, 1.67, 13.58], [7.83, 5.48, 14.78], [9.91, 3.33, 14.78], [-0.01, 6.19, 14.72], [11.99, 1.18, 14.8], [2.06, 4.07, 14.75], [2.86, 6.92, 14.74], [3.28, -0.97, 14.78], [4.13, 1.9, 14.79], [4.93, 4.77, 14.78], [11.13, -1.68, 14.79], [6.18, -0.24, 14.77], [7.01, 2.63, 14.79], [9.08, 0.48, 14.79], [9.5, 5.01, 16.01], [11.58, 2.86, 16.02], [1.64, 5.73, 16.0], [2.89, 0.7, 16.04], [3.71, 3.58, 16.04], [4.52, 6.44, 16.03], [4.95, -1.44, 16.01], [5.78, 1.42, 16.05], [6.59, 4.3, 16.04], [12.8, -2.16, 16.03], [7.84, -0.72, 16.02], [8.68, 2.15, 16.04], [10.73, -0.0, 16.03], [8.26, 3.83, 17.29], [10.34, 1.68, 17.27], [0.41, 4.54, 17.27], [12.39, -0.49, 17.27], [2.47, 2.38, 17.28], [3.29, 5.25, 17.28], [9.09, 6.68, 17.27], [4.55, 0.23, 17.29], [5.36, 3.11, 17.32], [6.18, 5.97, 17.28], [6.6, -1.9, 17.27], [7.44, 0.97, 17.28], [9.49, -1.19, 17.26], [-4.02, 8.58, 1.43], [-0.02, 1.56, 1.42], [-1.38, 3.89, 1.45], [-2.68, 6.27, 1.44], [-1.32, 8.59, 1.45], [2.68, 1.58, 1.41], [1.31, 3.88, 1.44], [0.01, 6.23, 1.48], [1.39, 8.53, 1.44], [5.4, 1.57, 1.41], [4.03, 3.88, 1.4], [2.72, 6.19, 1.44], [4.06, 8.54, 1.43], [8.07, 1.55, 1.41], [6.72, 3.91, 1.4], [5.39, 6.24, 1.42], [-2.66, 7.8, 3.63], [1.36, 0.81, 3.61], [0.0, 3.13, 3.62], [-1.35, 5.47, 3.62], [0.03, 7.8, 3.63], [4.05, 0.82, 3.62], [2.7, 3.13, 3.61], [1.36, 5.45, 3.62], [2.72, 7.78, 3.62], [6.74, 0.8, 3.62], [5.39, 3.13, 3.61], [4.07, 5.45, 3.6], [5.4, 7.79, 3.63], [9.42, 0.8, 3.62], [8.06, 3.13, 3.62], [6.73, 5.47, 3.61], [-1.32, 7.03, 5.8], [2.71, 0.04, 5.81], [1.37, 2.36, 5.81], [0.01, 4.7, 5.78], [1.38, 7.02, 5.8], [5.41, 0.04, 5.81], [4.06, 2.36, 5.81], [2.72, 4.69, 5.78], [4.06, 7.02, 5.8], [8.1, 0.04, 5.81], [6.74, 2.38, 5.81], [5.39, 4.7, 5.8], [6.74, 7.03, 5.82], [10.78, 0.05, 5.81], [9.43, 2.38, 5.81], [8.07, 4.71, 5.8], [0.02, 6.29, 7.97], [4.11, -0.71, 8.0], [2.76, 1.56, 8.01], [2.73, 6.25, 8.0], [6.8, -0.73, 7.99], [5.43, 1.6, 8.01], [4.1, 3.9, 8.01], [5.39, 6.23, 8.02], [9.45, -0.74, 8.02], [8.09, 1.62, 8.01], [6.73, 3.94, 8.01], [8.08, 6.28, 7.99], [12.14, -0.71, 8.02], [10.75, 1.59, 8.02], [9.35, 3.96, 8.0], [0.18, 7.76, 10.17], [4.15, 0.8, 10.29], [2.67, 3.1, 10.33], [3.99, 5.41, 10.25], [2.79, 7.71, 10.23], [6.83, 0.82, 10.27], [5.4, 3.14, 10.32], [6.75, 5.54, 10.28], [5.45, 7.82, 10.3], [9.44, 0.78, 10.31], [8.06, 3.24, 10.28], [-1.28, 5.58, 10.19], [-2.59, 7.89, 10.27], [1.34, 0.85, 10.32], [-0.1, 3.16, 10.33], [1.35, 3.97, 8.16]], "top_of_the_easiest_route_A": [[9.93, 3.37, 18.46], [12.0, 1.18, 18.49], [2.04, 4.05, 18.47], [14.06, -0.97, 18.46], [4.16, 1.89, 18.52], [4.92, 4.77, 18.52], [-0.01, 6.21, 18.44], [6.21, -0.24, 18.47], [7.03, 2.67, 18.52], [7.85, 5.52, 18.47], [8.24, -2.38, 18.46], [9.1, 0.5, 18.49], [11.13, -1.67, 18.49], [8.7, 2.19, 19.66], [10.74, 0.0, 19.64], [11.54, 2.84, 19.67], [12.8, -2.11, 19.67], [2.91, 0.68, 19.66], [3.64, 3.53, 19.66], [9.51, 5.06, 19.66], [4.99, -1.45, 19.66], [5.87, 1.4, 19.66], [6.59, 4.39, 19.66], [1.61, 5.72, 19.66], [7.88, -0.72, 19.67], [4.5, 6.45, 19.66], [-0.01, 6.21, 21.76], [3.95, -0.75, 21.79], [2.63, 1.65, 21.8], [1.39, 3.95, 21.79], [2.73, 6.26, 21.79], [6.63, -0.76, 21.79], [5.28, 1.58, 21.92], [4.09, 3.95, 21.92], [5.47, 6.21, 21.8], [9.43, -0.79, 21.76], [8.0, 1.46, 21.8], [6.73, 3.8, 21.92], [8.09, 6.13, 21.79], [12.08, -0.73, 21.76], [10.71, 1.54, 21.76], [9.42, 3.81, 21.79], [7.46, 7.1, 12.33], [9.54, 4.91, 12.39], [4.92, -1.48, 12.39], [0.86, 2.84, 12.42], [1.75, 5.73, 12.39], [7.86, -0.69, 12.42], [2.9, 0.7, 12.28], [3.73, 3.58, 12.42], [4.6, 6.44, 12.38], [10.77, -0.02, 12.42], [5.78, 1.44, 12.43], [6.62, 4.26, 12.37], [8.69, 2.11, 12.4], [-1.65, 6.64, 13.55], [0.46, 4.53, 13.56], [1.25, 7.4, 13.54], [2.51, 2.37, 13.58], [3.34, 5.25, 13.6], [9.51, -1.19, 13.58], [4.55, 0.22, 13.52], [5.38, 3.1, 13.59], [6.21, 5.94, 13.59], [12.42, -0.5, 13.54], [7.46, 0.96, 13.62], [8.27, 3.8, 13.58], [10.36, 1.66, 13.58], [7.86, 5.48, 14.76], [9.94, 3.34, 14.79], [0.01, 6.19, 14.76], [12.02, 1.18, 14.79], [2.08, 4.05, 14.79], [2.9, 6.92, 14.78], [3.3, -0.96, 14.76], [4.14, 1.89, 14.78], [4.97, 4.76, 14.79], [11.17, -1.68, 14.78], [6.21, -0.25, 14.78], [7.04, 2.63, 14.79], [9.11, 0.49, 14.8], [9.51, 5.01, 16.02], [11.59, 2.86, 16.03], [1.66, 5.73, 16.02], [2.9, 0.7, 16.02], [3.73, 3.57, 16.04], [4.54, 6.44, 16.03], [4.96, -1.44, 16.01], [5.79, 1.43, 16.04], [6.61, 4.3, 16.04], [12.82, -2.16, 16.02], [7.86, -0.71, 16.03], [8.69, 2.15, 16.04], [10.76, -0.01, 16.03], [8.27, 3.83, 17.28], [10.35, 1.68, 17.27], [0.42, 4.54, 17.28], [12.4, -0.49, 17.26], [2.48, 2.37, 17.28], [3.3, 5.25, 17.29], [9.09, 6.68, 17.27], [4.55, 0.23, 17.28], [5.37, 3.1, 17.31], [6.18, 5.97, 17.28], [6.61, -1.9, 17.27], [7.45, 0.97, 17.28], [9.5, -1.18, 17.27], [-4.06, 8.58, 1.42], [-0.05, 1.56, 1.42], [-1.42, 3.89, 1.44], [-2.72, 6.28, 1.44], [-1.36, 8.59, 1.44], [2.64, 1.58, 1.41], [1.28, 3.88, 1.44], [-0.03, 6.23, 1.48], [1.36, 8.53, 1.44], [5.36, 1.57, 1.41], [3.99, 3.89, 1.4], [2.69, 6.2, 1.45], [4.02, 8.54, 1.43], [8.04, 1.56, 1.41], [6.68, 3.92, 1.41], [5.36, 6.25, 1.41], [-2.74, 7.82, 3.62], [1.3, 0.82, 3.62], [-0.06, 3.13, 3.62], [-1.41, 5.47, 3.63], [-0.04, 7.78, 3.6], [3.99, 0.82, 3.61], [2.63, 3.14, 3.6], [1.3, 5.45, 3.63], [2.66, 7.78, 3.62], [6.68, 0.81, 3.6], [5.33, 3.14, 3.6], [4.0, 5.45, 3.62], [5.34, 7.8, 3.62], [9.36, 0.81, 3.62], [8.01, 3.14, 3.6], [6.66, 5.47, 3.62], [-1.41, 7.04, 5.78], [2.63, 0.06, 5.82], [1.28, 2.37, 5.82], [-0.08, 4.7, 5.8], [1.29, 7.01, 5.78], [5.34, 0.03, 5.76], [3.96, 2.37, 5.79], [2.62, 4.67, 5.8], [3.97, 7.02, 5.82], [8.03, 0.04, 5.8], [6.68, 2.38, 5.78], [5.3, 4.69, 5.81], [6.64, 7.05, 5.81], [10.7, 0.06, 5.82], [9.35, 2.38, 5.81], [7.98, 4.71, 5.8], [-0.11, 6.28, 7.93], [3.96, -0.74, 7.95], [2.6, 1.62, 8.1], [1.23, 3.94, 7.99], [2.62, 6.2, 7.99], [6.74, -0.78, 7.97], [3.94, 3.91, 8.02], [5.28, 6.23, 8.03], [9.37, -0.75, 8.03], [8.04, 1.62, 8.02], [6.63, 3.98, 8.0], [7.94, 6.28, 7.97], [12.05, -0.7, 8.04], [10.67, 1.62, 8.02], [9.27, 3.98, 8.01], [1.09, 5.54, 10.16], [-0.02, 7.9, 10.1], [4.5, 2.08, 10.45], [2.3, 3.27, 10.31], [3.93, 5.33, 10.28], [2.72, 7.66, 10.29], [6.83, 0.7, 10.33], [6.58, 5.56, 10.28], [5.39, 7.86, 10.3], [9.37, 0.79, 10.32], [7.83, 3.22, 10.29], [-1.52, 5.72, 10.2], [-2.62, 8.23, 10.34], [1.19, 0.95, 10.32], [-0.32, 3.22, 10.32], [5.36, 1.56, 8.04]]}, "run_times": ["search for forms and paths on the learned potential PET-MAD, 24 runs (107 to 187 atoms): 2 to 3,250 s each on 8 vCPUs (AMD EPYC, Intel Xeon).", "search for forms and paths on the learned potential PET-MAD, 2 runs (186 to 188 atoms): 4,216 to 12,420 s each on 16 vCPUs (AMD EPYC).", "force constants on the learned potential PET-MAD, from which DFT's optimiser starts, 26 runs (186 to 187 atoms): 63 to 406 s each on 8 vCPUs (AMD EPYC, Intel Xeon).", "r²SCAN relaxations of forms, paths and saddles in the DFT code, 32 runs (186 to 187 atoms): 14 to 148 s each on one H100.", "r²SCAN single point, with a search for lower electronic states, in the DFT code, 21 runs (107 to 187 atoms): 36 to 115 s each on one H100.", "PBEsol stresses of the perfect crystal, for its lattice, in the DFT code (1 atoms): 6 s on 16 vCPUs (AMD EPYC).", "PBEsol single point, with a search for lower electronic states, in the DFT code, 8 runs (107 to 187 atoms): 23 to 62 s each on one H100.", "RPBE stresses of the perfect crystal, for its lattice, in the DFT code (1 atoms): 5 s on 16 vCPUs (AMD EPYC).", "RPBE single point, with a search for lower electronic states, in the DFT code, 9 runs (107 to 187 atoms): 23 to 75 s each on one H100.", "r²SCAN single point, with a search for lower electronic states, in the DFT code (187 atoms): 116 s on one H200.", "PBEsol single point, with a search for lower electronic states, in the DFT code, 2 runs (108 to 187 atoms): 21 to 75 s each on one H200.", "r²SCAN relaxations of forms, paths and saddles in the DFT code, 6 runs (107 to 108 atoms): 366 to 732 s each on 8 vCPUs (AMD EPYC 9755).", "RPBE single point, with a search for lower electronic states, in the DFT code (108 atoms): 22 s on one H200."]}